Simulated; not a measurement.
{"property": "binding of a point defect to a dislocation", "host": "Pt", "host_structure": "fcc", "dislocation": "1/2⟨110⟩ 60° dislocation", "burgers_vector": "1/2⟨110⟩, 2.77 Å long", "line": "⟨110⟩", "glide_plane": "{111}", "defect": "Sn in place of Pt", "series": ["Substitutes for Pt, and its vacancy, at the 1/2⟨110⟩ 60° dislocation in Pt, by defect", "Sn in place of Pt at the dislocations of Pt, by dislocation", "Substitutional Sn at the 1/2⟨110⟩ 60° dislocation in fcc elements, by host"], "definition": "The defect's energy in the perfect crystal less that at its best place found at the core, each over the same cell without it, so that a positive value means attraction. The defect is defined by the atoms added and removed, and may take any shape.", "cell": "A periodic cell of 630 atoms, 8.3 Å long along the line, has two straight dislocations of opposite sign. Each lies 22 Å from the nearest other, and the cell was strained to cancel its mean normal stresses across the line, which leaves shear stresses of up to 0.9 GPa. Like dislocations repeat every 42 Å on a glide plane, which makes a split or spread core narrower than a lone one. One dislocation takes the defect.", "method": "Plane-wave PAW DFT in our DFT code, at 0 K, with no vibrations or spin–orbit coupling. Every run has a cutoff of 330 eV (the middle of its fade, and below the program's default for many elements), with our DFT code's larger frozen core for Pt, and Gaussian smearing of 0.25 eV. PBEsol relaxed the structures, at its own lattice. The values in r²SCAN and RPBE are single points on those, scaled to each one's own volume. Each supercell's energy follows our DFT code's search for lower electronic states, magnetic ones included. The reference is a perfect supercell of 243 atoms with the same length along the line. Forces are under 0.02 eV/Å, with the atoms over 11 Å across the line from the defect held, on a 1×1×2 k-mesh that is shifted by a quarter step. Half-shifted meshes of 2×2×8 and 3×3×8 in the two cells, run from the same moments with no new search, change PBEsol's binding by -0.04 eV, which is added to each method's value. They also decide between places within 0.08 eV.", "search": "At the core the learned potential PET-MAD made 37 relaxations, from unlike sites and from random leaps. DFT relaxed 5 structures: the lowest of those and some sites picked for their strain or bonding. The perfect crystal was searched likewise, with 1 in DFT.", "known_errors": "This kind of calculation narrowly missed its check against measurements. r²SCAN gave 9 of 13 bindings within a factor of 1.5 (median error 18%), while H in Al, N in Fe, O in Ta and Ag in Al were 36 to 70% too weak. Differences between like cases had 13 of 16 signs right, but a median error of 53%, where 50% was allowed. That covers only the hosts Al, Fe, Ni, Cu, Ag, Ta and W. In a test with embedded-atom potentials, this cell bound a vacancy 15% more strongly in Al and 26% more strongly in Cu than a cell over twice as wide. In 5 DFT repeats, a line at least half as long again changed the binding by 0.015 eV (3%) on average. In 11 random cases, a search twice as wide and from another seed changed none by over 0.03 eV (3%). On nine bindings in Al, Cu, Mo and W, eight of them in smaller cells, r²SCAN in VASP differed by 0.012 eV (2%) on average, and by at most 0.035 eV (9%). On 27 in Al, Nb and Ta it differed by 0.029 eV (4%) on average, and most for Fe, whose moments differed too: by 0.12 eV (14%) in Ta, and by 0.23 eV in Nb, where our DFT code found no binding. In 58 tests of r²SCAN, PBEsol and RPBE on small cells, these settings gave forces within 0.5% of those at 600 eV with the default cores.", "binding_energy_eV": {"PBEsol": 0.53, "r²SCAN": 0.48, "RPBE": 0.47}, "agreement": "All find attraction. They span 0.06 eV, or 12% of their mean size.", "by_place": {"about": "PBEsol's binding at each unlike place that it relaxed, on the relaxations' mesh, plus the finer meshes' change of the best place's binding. So the other rows can be 0.1 eV off.", "columns": ["x from the core's middle (Å)", "y", "the clean site's volume (% over the crystal's)", "nearest atoms", "binding (eV)"], "rows": [[1.0, 2.0, 7.7, "11 Pt at 2.68–3.18 Å", 0.53], [-0.1, 4.0, 3.2, "12 Pt at 2.68–3.25 Å", 0.36], [-7.7, -11.7, -0.2, "12 Pt at 2.75–2.83 Å", -0.02, "between the dislocations"], [2.5, -0.3, -0.4, "11 Pt at 2.60–2.87 Å", -0.04], [-2.0, -0.3, -1.8, "12 Pt at 2.62–3.23 Å", -0.13]]}, "structures_in_PBEsol": {"about": "Of the main states. Atoms are given in Å from the guest, with z along the line, and at the core y normal to {111}. The crystal's nearest neighbours are 2.77 Å apart. A Löwdin charge depends on its basis, and suits only a comparison of the two places.", "clean_core": {"atoms_unlike_the_crystal's_by_common_neighbour_analysis_in_2.77_ang_of_line": {"hcp": 4, "other": 3}}, "at_the_core": {"ang_from_the_core's_middle": 2.2, "side": "away from the extra half-plane (stretched)", "clean_site's_Voronoi_volume_percent_over_the_crystal's": 7.7, "nearest_atoms": "11 Pt at 2.68–3.18 Å", "ang_off_its_site": 0.05, "host_atoms_that_moved_over_0.3_bonds": 0, "Lowdin_charge_e": -0.2, "moment_added_to_the_cell_muB": 0.0, "atoms": ["Sn 0.00 0.00 0.00", "Pt -0.71 -2.27 1.24", "Pt -1.07 2.13 -1.24", "Pt -0.12 -0.01 -2.75", "Pt 1.62 2.15 0.60", "Pt -0.05 0.00 2.79", "Pt 2.72 0.01 -0.65", "Pt -1.05 2.15 1.54", "Pt 1.57 -2.35 -0.26", "Pt -0.71 -2.35 -1.55", "Pt -2.82 -0.03 1.36", "Pt -2.84 -0.03 -1.43", "Pt 1.58 2.13 -2.19", "Pt 2.70 0.02 2.13", "Pt 1.56 -2.33 2.52", "Pt -2.96 -2.36 -0.09", "Pt 1.55 -2.33 -3.03"]}, "in_the_perfect_crystal": {"nearest_atoms": "12 Pt at 2.77–2.79 Å", "ang_off_its_site": 0.0, "host_atoms_that_moved_over_0.3_bonds": 0, "Lowdin_charge_e": -0.2, "moment_added_to_the_cell_muB": 0.0, "atoms": ["Sn 0.00 0.00 0.00", "Pt 0.00 0.00 -2.77", "Pt 0.00 0.00 2.77", "Pt -1.61 -2.27 0.00", "Pt 1.61 2.27 0.00", "Pt -2.41 0.00 1.39", "Pt 2.41 0.00 -1.39", "Pt -0.81 2.28 1.39", "Pt 0.81 -2.28 -1.39", "Pt -2.42 0.00 -1.39", "Pt 2.42 0.00 1.39", "Pt 0.81 -2.28 1.39", "Pt -0.81 2.28 -1.39", "Pt -1.60 -2.27 2.77", "Pt 1.60 2.27 -2.77", "Pt 1.60 2.27 2.77", "Pt -1.60 -2.27 -2.78", "Pt -3.21 2.27 0.00", "Pt 3.21 -2.27 0.00"]}}, "run_times": ["PBEsol relaxation of the host alone in the dipole's cell, with a search for lower electronic states, in our DFT code (630 atoms): 167 s on one H200.", "a search of a defect's sites and shapes, with the learned potential PET-MAD, 2 runs (243 to 630 atoms): 160 to 232 s each on 16 vCPUs (AMD EPYC).", "PBEsol relaxation of the defect in the dipole's cell, with a search for lower electronic states, in our DFT code, 5 runs (630 atoms): 155 to 160 s each on one H100.", "PBEsol single point of the host alone in the dipole's cell, on a finer mesh, in our DFT code (630 atoms): 90 s on one H200.", "PBEsol single point of the defect in the dipole's cell, on a finer mesh, in our DFT code (630 atoms): 163 s on one H100.", "r²SCAN single point of the defect in the dipole's cell, with a search for lower electronic states, in our DFT code (630 atoms): 270 s on one H100.", "r²SCAN single point of the host alone in the dipole's cell, with a search for lower electronic states, in our DFT code (630 atoms): 267 s on one H100.", "RPBE single point of the defect in the dipole's cell, with a search for lower electronic states, in our DFT code (630 atoms): 142 s on one H100.", "RPBE single point of the host alone in the dipole's cell, with a search for lower electronic states, in our DFT code (630 atoms): 136 s on one H100.", "PBEsol relaxation of the host alone in the perfect supercell, with a search for lower electronic states, in our DFT code (243 atoms): 576 s on 16 vCPUs (AMD EPYC).", "PBEsol relaxation of the defect in the perfect supercell, with a search for lower electronic states, in our DFT code (243 atoms): 27 s on one H100.", "PBEsol single point of the host alone in the perfect supercell, on a finer mesh, in our DFT code (243 atoms): 25 s on one H200.", "PBEsol single point of the defect in the perfect supercell, on a finer mesh, in our DFT code (243 atoms): 26 s on one H100.", "r²SCAN single point of the defect in the perfect supercell, with a search for lower electronic states, in our DFT code (243 atoms): 40 s on one H100.", "r²SCAN single point of the host alone in the perfect supercell, with a search for lower electronic states, in our DFT code (243 atoms): 1,167 s on 16 vCPUs (AMD EPYC).", "RPBE single point of the defect in the perfect supercell, with a search for lower electronic states, in our DFT code (243 atoms): 23 s on one H100.", "RPBE single point of the host alone in the perfect supercell, with a search for lower electronic states, in our DFT code (243 atoms): 668 s on 16 vCPUs (AMD EPYC)."]}